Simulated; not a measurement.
{"material": "amorphous Ge₃₇Te₆₃", "family": "chalcogenide glasses", "design": {"Ge": 37, "As": 0, "Sb": 0, "Si": 0, "Ga": 0, "chalcogens": {"Te": 100}}, "nominal_atomic_percent": {"Ge": 37, "Te": 63.0}, "method": "One small cell of this glass, which a learned potential quenched from the melt. r²SCAN-D3 in the DFT code relaxed the atoms without spin, in a cell whose volume the potential had set, and HSE06 was run on the result. A gap lies between a cell's highest filled and lowest empty levels at Γ. The gap without tail states leaves about four orbitals per hundred atoms out of each band. The formation energy is from the elements' crystals, with no correction. The quench is many orders of magnitude faster than any real melt's, and the glass has no hydrogen or pores, so a deposited film may be denser or lighter. This composition may crystallise or unmix when it is really melted. In tests r²SCAN-D3 lowered the potential's resting cells by 20 to 75 meV/atom, so the potential's structures are approximate.", "check_against_measurements": "None of these values has been checked against measurements.", "atoms_in_the_cell": {"Ge": 30, "Te": 51}, "shows_crystalline_order": false, "formation_energy_ev_per_atom": 0.034, "r2scan_gap_ev": 0.565, "r2scan_gap_without_tail_states_ev": 0.923, "hse06_gap_ev": 0.841, "hse06_gap_without_tail_states_ev": 1.239, "relaxation": {"converged": true, "steps": 16, "energy_change_ev": -2.624, "largest_force_left_ev_per_angstrom": 0.038}, "structure_from_the_learned_potential": {"cubic_cell_side_angstrom": 13.917, "positions_angstrom": {"Ge": [[11.306, 9.374, 4.897], [13.819, 3.036, 1.838], [3.982, 5.375, 2.42], [5.586, 5.843, 6.58], [7.527, 1.872, 10.676], [2.333, 1.357, 13.285], [13.485, 6.63, 6.857], [5.117, 8.603, 0.742], [0.418, 3.505, 4.36], [4.603, 3.117, 1.242], [9.505, 8.685, 11.8], [3.643, 5.89, 12.531], [13.711, 1.76, 8.189], [3.484, 11.12, 3.167], [10.546, 1.417, 1.931], [1.252, 8.212, 0.436], [9.676, 0.384, 4.326], [1.449, 10.579, 6.509], [7.505, 8.521, 8.297], [10.942, 3.257, 11.59], [1.511, 12.716, 9.974], [6.642, 5.422, 9.906], [8.64, 12.118, 9.878], [1.173, 8.56, 2.953], [8.466, 10.862, 2.957], [12.908, 0.014, 13.204], [6.77, 3.057, 4.054], [4.21, 8.773, 9.522], [11.415, 9.179, 1.129], [6.913, 1.049, 6.985]], "Te": [[10.289, 0.852, 13.194], [7.063, 2.213, 1.618], [12.416, 7.627, 3.036], [8.857, 2.648, 5.639], [3.536, 11.986, 5.626], [1.647, 7.957, 5.839], [13.067, 0.408, 2.098], [11.593, 8.317, 7.336], [2.086, 2.618, 9.107], [10.861, 11.544, 2.124], [11.085, 7.034, 10.515], [12.306, 4.86, 5.325], [7.476, 12.823, 4.343], [9.218, 7.944, 0.401], [6.101, 12.152, 10.532], [3.253, 9.114, 12.886], [10.28, 11.178, 11.688], [2.775, 1.336, 1.994], [11.898, 3.655, 8.812], [1.567, 5.595, 0.527], [9.425, 0.687, 9.316], [0.959, 11.169, 2.493], [3.784, 6.096, 9.625], [5.252, 8.644, 6.912], [11.003, 13.367, 6.484], [8.287, 4.056, 11.896], [3.228, 0.151, 8.535], [11.264, 3.959, 1.888], [8.667, 8.757, 4.438], [0.231, 5.452, 9.109], [8.196, 6.016, 7.676], [4.231, 8.554, 3.213], [4.891, 1.741, 5.263], [8.9, 10.668, 7.709], [13.036, 11.639, 5.428], [12.985, 13.555, 9.638], [6.506, 0.194, 12.414], [13.142, 9.319, 13.11], [6.994, 8.371, 10.898], [5.858, 2.804, 8.911], [4.215, 3.098, 12.476], [2.302, 12.762, 12.472], [0.304, 1.212, 5.626], [2.681, 4.727, 4.803], [1.468, 10.178, 9.165], [4.893, 12.466, 1.415], [11.817, 5.549, 12.736], [6.948, 10.566, 0.687], [0.03, 2.492, 12.731], [6.469, 5.671, 3.941], [5.966, 6.246, 0.057]]}}, "structure_relaxed_by_dft": {"cubic_cell_side_angstrom": 13.917, "positions_angstrom": {"Ge": [[11.557, 9.225, 4.82], [0.198, 3.087, 1.752], [3.956, 5.541, 2.852], [5.37, 5.691, 6.85], [7.488, 1.675, 10.581], [2.556, 1.417, 13.264], [13.686, 6.846, 7.027], [5.242, 8.615, 0.919], [0.499, 3.504, 4.444], [4.662, 3.327, 1.518], [9.43, 8.594, 11.654], [3.916, 6.053, 12.512], [13.507, 1.628, 8.381], [3.419, 11.244, 3.318], [10.658, 1.448, 1.595], [1.249, 8.167, 0.255], [9.972, 0.376, 4.4], [0.763, 10.93, 6.82], [7.352, 8.465, 8.334], [10.9, 3.402, 11.494], [1.588, 12.577, 10.235], [6.621, 5.197, 9.802], [8.545, 11.874, 9.711], [1.36, 8.275, 2.867], [8.586, 11.112, 2.769], [13.17, 13.825, 13.061], [6.766, 2.95, 4.245], [3.864, 8.804, 9.784], [11.559, 9.357, 0.873], [6.787, 0.731, 7.005]], "Te": [[10.612, 1.05, 12.704], [7.163, 2.445, 1.72], [12.525, 7.733, 2.798], [8.749, 2.367, 5.902], [3.015, 12.125, 5.734], [1.587, 8.439, 6.03], [13.217, 0.508, 2.037], [11.592, 8.386, 7.367], [1.933, 2.643, 9.015], [10.784, 11.798, 1.581], [10.924, 6.886, 10.377], [12.546, 5.148, 5.432], [7.574, 13.073, 4.042], [9.314, 8.088, 0.313], [6.056, 12.111, 10.5], [3.44, 9.168, 12.942], [10.233, 11.1, 11.521], [2.928, 1.28, 1.986], [11.64, 3.545, 8.913], [1.595, 5.606, 13.698], [9.343, 0.397, 9.09], [0.977, 10.899, 2.367], [3.134, 6.203, 9.57], [5.051, 8.501, 7.078], [10.895, 12.884, 6.546], [8.282, 3.961, 11.706], [3.006, 0.07, 8.576], [11.488, 4.041, 1.643], [8.971, 8.934, 4.153], [0.419, 5.653, 9.369], [8.171, 5.974, 7.74], [4.522, 8.831, 3.408], [4.831, 1.577, 5.178], [8.722, 10.581, 7.452], [12.821, 11.599, 4.695], [13.03, 13.348, 9.908], [6.655, 0.009, 12.434], [13.213, 9.39, 12.783], [6.893, 8.239, 10.956], [5.776, 2.613, 8.845], [4.468, 3.225, 12.725], [2.562, 12.756, 12.678], [13.574, 1.289, 5.725], [2.701, 4.769, 5.187], [1.391, 9.955, 9.744], [4.863, 12.635, 1.532], [11.622, 5.478, 12.918], [6.895, 10.694, 0.676], [0.23, 2.367, 12.616], [6.377, 5.576, 4.252], [6.307, 6.342, 0.557]]}}, "run_times": ["a learned potential's quench at 0.5 K/ps in LAMMPS, 4 melts to a run, 4 runs (400 atoms): 4,733 to 5,706 s each on 4 vCPUs (AMD EPYC).", "a learned potential's quench of 6 small cells in LAMMPS (81 atoms): 186 s on 4 vCPUs (AMD EPYC).", "r²SCAN-D3 relaxation, 6 runs (81 atoms): 121 to 248 s each on 16 vCPUs (AMD EPYC).", "r²SCAN-D3 single point, 6 runs (81 atoms): 9 to 16 s each on 16 vCPUs (AMD EPYC, Intel Xeon).", "HSE06 single point, 6 runs (81 atoms): 30 to 59 s each on 16 vCPUs (AMD EPYC, Intel Xeon)."]}